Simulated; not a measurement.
{"material": "Pm-3m Rb₃AuO(110) on Fm-3m CaTe(100)", "family": "junctions of semiconductors and insulators", "design": {"substrate": "CaTe", "film": "Rb3AuO", "fit": 1}, "method": "One abrupt interface between two stoichiometric slabs in vacuum, at 0 K, with the film strained to the substrate. Indices are on the axes of each space group's standard setting. Each crystal was relaxed beforehand in r²SCAN+rVV10 in VASP. The learned potential PET-MAD ranked its faces and endings, and with D3 chose the arrangement, and but for magnetic metals and some other magnets set the film's thinning and inner displacements and each slab's far face, which DFT holds as they are. r²SCAN+rVV10 in our DFT code (PAW, 480 eV, dipole correction) relaxed up to 6 Å on each side of the interface, and the same atoms of each slab alone, for up to three pairs of endings. The values are those of the pair with the highest work of separation less the cost of its two cuts, which is the potential's less what the bare slabs gain in DFT. Band edges are those of the unstrained bulk crystals in HSE06, plus any spin–orbit shift from r²SCAN in VASP, lined up by the atoms' potentials in each slab's middle, and followed to the interface along any field there.", "check_against_measurements": {"summary": "The valence offsets were compared with published measurements on 103 pairs, whatever face was measured, and the conduction offsets on 40, many of them derived from measured gaps. They were 0.91 and 0.93 eV off (root mean square). Half of the valence offsets were within 0.38 eV, but 19 missed by over 1 eV, and the worst by 3.9 eV. Sorted afterwards, those with a face that is said to be made neutral by a partly filled plane, or with a warning of a field, did no better than predicting no change, and those with a gap of over 6 eV were about 1.2 eV off. The work and the dipole are unchecked. About a fifth of the library was added after this comparison: most of its magnets, ordered alloys and semimetals, every crystal of over 24 atoms, and those with Pr, Nd or a noble gas.", "properties": {"valence offset": {"bar": "missed, with a mean error in a change of 0.92 eV, against a bar of 0.35 and 1.76 for predicting no change", "least_change_taken_as_resolved": "0.95 eV"}, "conduction offset": {"bar": "missed, with a mean error in a change of 0.70 eV, against a bar of 0.35 and 1.42 for predicting no change", "least_change_taken_as_resolved": "0.95 eV"}}}, "known_limit": "Our DFT code often warns that a k-mesh, which is shifted off Γ, lacks the crystal's symmetry. For 107 bulk crystals with that warning, the HSE06 gaps were within 0.1 eV of VASP's. Its effect on the slabs is untested.", "warnings": ["Nothing tests how far the two crystals would react in time, or whether this interface could be grown. Other faces, endings or oxygen contents can give very different values."], "caution": "Some of these results are doubtful; see the notes after them.", "substrate": {"formula": "CaTe", "space_group": "Fm-3m", "lattice_lengths_A": [6.36, 6.36, 6.36], "face": "(100)", "cells_in_the_ending": 1, "outer_planes_before_relaxing": "CaTe, CaTe at 3.2 Å", "on_the_relaxed_bare_face": "each element's outermost atom lies at a depth of 0.0 Å for Te and 0.2 Å for Ca", "hse06_gap_eV": 2.02, "r2scan_rvv10_gap_without_spin_orbit_coupling_eV": 1.9, "spin_orbit_coupling_included": true, "bare_ionisation_energy_eV": 4.66, "bare_electron_affinity_eV": 2.64}, "film": {"formula": "Rb3AuO", "space_group": "Pm-3m", "lattice_lengths_A": [5.462, 5.462, 5.462], "face": "(110)", "cells_in_the_ending": 1, "outer_planes_before_relaxing": "Rb, RbAuO at 1.9 Å (the cut goes through a plane of Rb₂, and leaves it partly filled, with Rb)", "on_the_relaxed_bare_face": "each element's outermost atom lies at a depth of 0.0 Å for Rb, 1.4 Å for O and 1.8 Å for Au", "note": "The lattice lengths are the unstrained crystal's, and the bare levels the strained film's.", "hse06_gap_eV": 0.97, "r2scan_rvv10_gap_without_spin_orbit_coupling_eV": 0.21, "spin_orbit_coupling_included": true, "bare_ionisation_energy_eV": 1.86, "bare_electron_affinity_eV": 0.89}, "fit": "3 cells of Rb₃AuO(110) on 6 of CaTe(100), with [1-11] along [011], in 121.3 Å² and 162 atoms; the film is strained by +0.8% and −4.9% in the plane and +2.1% along its normal", "values": {"valence_offset_eV": 1.51, "conduction_offset_eV": 0.46, "work_of_separation_J_per_m2": 0.22, "shortest_distance_across_A": 3.51, "interface_dipole_eV": -1.3, "alignment": "staggered (type II), with the lower conduction edge in CaTe and the higher valence edge in Rb₃AuO"}, "standard_errors": {"valence_offset_eV": 0.2, "conduction_offset_eV": 0.2, "interface_dipole_eV": 0.2}, "definitions": {"valence_offset_eV": "The film's valence edge less the substrate's.", "conduction_offset_eV": "The film's conduction edge less the substrate's.", "work_of_separation_J_per_m2": "The energy to part the interface into two relaxed slabs, with the film still strained.", "shortest_distance_across_A": "The shortest distance between an atom of the substrate and one of the film.", "interface_dipole_eV": "How far joining raises the film's levels against the substrate's, from where a common vacuum level puts them.", "standard_errors": "Rough allowances for tied endings, a field in a slab, charge in r²SCAN's bands or a semimetal's gap on the k-mesh. They aren't statistical, and leave out the method's own error."}, "search": ["the learned potential PET-MAD, with D3's dispersion, relaxed 32 placings, and has a work of separation of 0.27 J/m² for this one", "CaTe ends, before relaxing and in one cell of its face, in CaTe, CaTe at 3.2 Å", "Rb₃AuO ends, before relaxing and in one cell of its face, in Rb, RbAuO at 1.9 Å (the cut goes through a plane of Rb₂, and leaves it partly filled, with Rb)"], "other_endings": [], "bonding": "shortest distance across 3.51 Å (Rb–Te, the film's atom first); contacts within 1.17 times their covalent radii and 0.7 Å of both atoms' shortest: Rb–Te 4.1 per nm² at 3.51–3.94 Å, Rb–Ca 2.5 per nm² at 3.98–4.58 Å", "structure": {"cell_A": [[8.994, 0.0, 0.0], [0.0, 13.491, 0.0], [0.0, 0.0, 56.0]], "symbols": "Ca Te Ca Te Ca Te Ca Te Ca Te Ca Te Ca Te Ca Te Ca Te Ca Te Ca Te Ca Te Ca Te Ca Te Ca Te Ca Te Ca Te Ca Te Ca Te Ca Te Ca Te Ca Te Ca Te Ca Te Ca Te Ca Te Ca Te Ca Te Ca Te Ca Te Ca Te Ca Te Ca Te Ca Te Ca Te Ca Te Rb Rb Au O Rb Rb Rb Au O Rb Rb Rb Au O Rb Rb Rb Au O Rb Rb Rb Au O Rb Rb Rb Au O Rb Rb Rb Au O Rb Rb Rb Au O Rb Rb Rb Au O Rb Rb Rb Au O Rb Rb Rb Au O Rb Rb Rb Au O Rb Rb Rb Au O Rb Rb Rb Au O Rb Rb Rb Au O Rb Rb Rb Au O Rb Rb Rb Au O Rb Rb Rb Au O Rb", "substrate_atoms": 72, "positions_from_the_learned_potential_A": [[2.25, 2.25, 7.32], [0.0, 13.49, 7.15], [0.01, 0.0, 10.36], [2.25, 2.25, 10.41], [2.25, 2.25, 13.56], [0.0, 0.0, 13.56], [0.0, 0.0, 16.74], [2.25, 2.25, 16.74], [2.25, 2.26, 19.93], [0.01, 0.01, 19.92], [0.01, 13.49, 22.99], [2.23, 2.29, 23.28], [2.25, 6.74, 7.32], [0.0, 4.5, 7.15], [0.01, 4.5, 10.36], [2.25, 6.75, 10.41], [2.25, 6.75, 13.56], [0.0, 4.5, 13.56], [0.0, 4.5, 16.74], [2.25, 6.75, 16.74], [2.25, 6.75, 19.88], [8.99, 4.5, 19.88], [0.02, 4.52, 22.89], [2.25, 6.76, 23.07], [2.25, 11.24, 7.32], [0.0, 8.99, 7.15], [0.01, 9.0, 10.36], [2.25, 11.24, 10.41], [2.25, 11.24, 13.56], [0.0, 8.99, 13.56], [0.0, 8.99, 16.74], [2.25, 11.24, 16.74], [2.24, 11.23, 19.94], [8.99, 9.0, 19.94], [8.97, 9.03, 23.05], [2.27, 11.23, 23.28], [6.75, 2.25, 7.32], [4.5, 13.49, 7.15], [4.5, 0.0, 10.36], [6.75, 2.25, 10.41], [6.75, 2.25, 13.56], [4.5, 0.0, 13.56], [4.5, 0.0, 16.74], [6.75, 2.25, 16.74], [6.74, 2.24, 19.9], [4.48, 13.49, 19.89], [4.44, 0.04, 22.92], [6.72, 2.24, 23.14], [6.75, 6.74, 7.32], [4.5, 4.5, 7.15], [4.5, 4.5, 10.36], [6.75, 6.75, 10.41], [6.75, 6.75, 13.56], [4.5, 4.5, 13.56], [4.5, 4.5, 16.74], [6.75, 6.75, 16.74], [6.75, 6.75, 19.93], [4.5, 4.5, 19.92], [4.51, 4.52, 23.01], [6.77, 6.74, 23.23], [6.75, 11.24, 7.32], [4.5, 8.99, 7.15], [4.5, 9.0, 10.36], [6.75, 11.24, 10.41], [6.75, 11.24, 13.56], [4.5, 8.99, 13.56], [4.5, 8.99, 16.74], [6.75, 11.24, 16.74], [6.75, 11.25, 19.91], [4.5, 9.0, 19.9], [4.53, 8.98, 22.94], [6.73, 11.28, 23.16], [1.97, 0.73, 48.85], [7.3, 0.02, 47.59], [1.45, 11.23, 47.02], [0.28, 1.93, 47.43], [4.57, 12.26, 45.59], [1.46, 1.05, 45.14], [1.67, 10.99, 43.44], [7.66, 13.24, 43.44], [3.16, 13.24, 43.44], [1.67, 0.88, 41.47], [4.66, 12.12, 41.47], [7.66, 13.24, 39.49], [1.67, 10.99, 39.49], [0.17, 2.0, 39.49], [4.66, 12.12, 37.52], [1.67, 0.88, 37.52], [1.67, 10.99, 35.55], [7.66, 13.24, 35.55], [3.16, 13.24, 35.55], [1.67, 0.88, 33.58], [4.66, 12.12, 33.58], [7.66, 13.24, 31.61], [1.67, 10.99, 31.61], [0.17, 2.0, 31.61], [4.47, 12.31, 29.88], [1.64, 1.01, 29.42], [1.39, 11.25, 27.09], [7.56, 13.39, 28.04], [3.33, 13.21, 27.61], [5.11, 11.78, 26.41], [4.97, 5.22, 48.85], [1.31, 4.52, 47.59], [4.45, 2.24, 47.02], [3.28, 6.43, 47.43], [7.56, 3.26, 45.59], [4.46, 5.54, 45.14], [4.66, 2.0, 43.44], [1.67, 4.25, 43.44], [6.16, 4.25, 43.44], [4.66, 5.37, 41.47], [7.66, 3.12, 41.47], [1.67, 4.25, 39.49], [4.66, 2.0, 39.49], [3.16, 6.5, 39.49], [7.66, 3.12, 37.52], [4.66, 5.37, 37.52], [4.66, 2.0, 35.55], [1.67, 4.25, 35.55], [6.16, 4.25, 35.55], [4.66, 5.37, 33.58], [7.66, 3.12, 33.58], [1.67, 4.25, 31.61], [4.66, 2.0, 31.61], [3.16, 6.5, 31.61], [7.43, 3.24, 29.84], [4.6, 5.48, 29.42], [4.23, 2.26, 26.99], [1.43, 4.4, 28.08], [6.19, 4.18, 27.59], [8.01, 2.83, 26.41], [7.97, 9.72, 48.85], [4.31, 9.02, 47.59], [7.45, 6.73, 47.02], [6.28, 10.92, 47.43], [1.57, 7.76, 45.59], [7.46, 10.04, 45.14], [7.66, 6.5, 43.44], [4.66, 8.75, 43.44], [0.17, 8.75, 43.44], [7.66, 9.87, 41.47], [1.67, 7.62, 41.47], [4.66, 8.75, 39.49], [7.66, 6.5, 39.49], [6.16, 10.99, 39.49], [1.67, 7.62, 37.52], [7.66, 9.87, 37.52], [7.66, 6.5, 35.55], [4.66, 8.75, 35.55], [0.17, 8.75, 35.55], [7.66, 9.87, 33.58], [1.67, 7.62, 33.58], [4.66, 8.75, 31.61], [7.66, 6.5, 31.61], [6.16, 10.99, 31.61], [1.42, 7.77, 29.87], [7.64, 10.02, 29.41], [7.28, 6.75, 27.11], [4.52, 8.94, 28.1], [0.26, 8.7, 27.55], [2.13, 7.29, 26.52]], "relaxed_positions_A": [[2.25, 2.25, 7.32], [0.0, 13.49, 7.15], [0.01, 0.0, 10.36], [2.25, 2.25, 10.41], [2.25, 2.25, 13.56], [0.0, 0.0, 13.56], [0.0, 0.0, 16.74], [2.25, 2.25, 16.74], [2.25, 2.26, 19.94], [0.01, 0.01, 19.92], [0.02, 13.49, 23.0], [2.23, 2.29, 23.24], [2.25, 6.74, 7.32], [0.0, 4.5, 7.15], [0.01, 4.5, 10.36], [2.25, 6.75, 10.41], [2.25, 6.75, 13.56], [0.0, 4.5, 13.56], [0.0, 4.5, 16.74], [2.25, 6.75, 16.74], [2.25, 6.76, 19.89], [8.99, 4.5, 19.86], [0.01, 4.52, 22.89], [2.26, 6.75, 23.06], [2.25, 11.24, 7.32], [0.0, 8.99, 7.15], [0.01, 9.0, 10.36], [2.25, 11.24, 10.41], [2.25, 11.24, 13.56], [0.0, 8.99, 13.56], [0.0, 8.99, 16.74], [2.25, 11.24, 16.74], [2.24, 11.23, 19.95], [8.99, 9.0, 19.96], [8.98, 9.02, 23.13], [2.28, 11.23, 23.25], [6.75, 2.25, 7.32], [4.5, 13.49, 7.15], [4.5, 0.0, 10.36], [6.75, 2.25, 10.41], [6.75, 2.25, 13.56], [4.5, 0.0, 13.56], [4.5, 0.0, 16.74], [6.75, 2.25, 16.74], [6.74, 2.24, 19.91], [4.48, 13.49, 19.89], [4.44, 0.04, 22.94], [6.73, 2.23, 23.12], [6.75, 6.74, 7.32], [4.5, 4.5, 7.15], [4.5, 4.5, 10.36], [6.75, 6.75, 10.41], [6.75, 6.75, 13.56], [4.5, 4.5, 13.56], [4.5, 4.5, 16.74], [6.75, 6.75, 16.74], [6.75, 6.76, 19.94], [4.5, 4.5, 19.92], [4.52, 4.51, 23.04], [6.76, 6.74, 23.21], [6.75, 11.24, 7.32], [4.5, 8.99, 7.15], [4.5, 9.0, 10.36], [6.75, 11.24, 10.41], [6.75, 11.24, 13.56], [4.5, 8.99, 13.56], [4.5, 8.99, 16.74], [6.75, 11.24, 16.74], [6.76, 11.25, 19.93], [4.5, 9.0, 19.89], [4.53, 8.99, 22.94], [6.73, 11.28, 23.15], [1.97, 0.72, 48.82], [7.3, 0.01, 47.56], [1.45, 11.22, 46.99], [0.28, 1.92, 47.39], [4.56, 12.25, 45.56], [1.46, 1.04, 45.11], [1.66, 10.98, 43.4], [7.66, 13.23, 43.4], [3.16, 13.23, 43.4], [1.66, 0.87, 41.43], [4.66, 12.11, 41.43], [7.66, 13.23, 39.46], [1.66, 10.98, 39.46], [0.16, 1.99, 39.46], [4.66, 12.11, 37.49], [1.66, 0.87, 37.49], [1.66, 10.98, 35.52], [7.66, 13.23, 35.52], [3.16, 13.23, 35.52], [1.66, 0.87, 33.55], [4.66, 12.11, 33.55], [7.66, 13.23, 31.58], [1.66, 10.98, 31.58], [0.16, 1.99, 31.58], [4.45, 12.31, 29.87], [1.63, 1.0, 29.39], [1.37, 11.27, 27.08], [7.58, 13.38, 28.06], [3.34, 13.2, 27.58], [5.11, 11.76, 26.44], [4.96, 5.21, 48.82], [1.31, 4.51, 47.56], [4.45, 2.23, 46.99], [3.28, 6.42, 47.39], [7.56, 3.25, 45.56], [4.46, 5.53, 45.11], [4.66, 1.99, 43.4], [1.66, 4.24, 43.4], [6.16, 4.24, 43.4], [4.66, 5.36, 41.43], [7.66, 3.11, 41.43], [1.66, 4.24, 39.46], [4.66, 1.99, 39.46], [3.16, 6.49, 39.46], [7.66, 3.11, 37.49], [4.66, 5.36, 37.49], [4.66, 1.99, 35.52], [1.66, 4.24, 35.52], [6.16, 4.24, 35.52], [4.66, 5.36, 33.55], [7.66, 3.11, 33.55], [1.66, 4.24, 31.58], [4.66, 1.99, 31.58], [3.16, 6.49, 31.58], [7.41, 3.26, 29.84], [4.59, 5.47, 29.4], [4.21, 2.27, 27.01], [1.45, 4.4, 28.11], [6.19, 4.18, 27.57], [8.0, 2.83, 26.43], [7.96, 9.71, 48.82], [4.3, 9.01, 47.56], [7.44, 6.73, 46.99], [6.27, 10.91, 47.39], [1.56, 7.75, 45.56], [7.46, 10.03, 45.11], [7.66, 6.49, 43.4], [4.66, 8.74, 43.4], [0.16, 8.74, 43.4], [7.66, 9.86, 41.43], [1.66, 7.61, 41.43], [4.66, 8.74, 39.46], [7.66, 6.49, 39.46], [6.16, 10.98, 39.46], [1.66, 7.61, 37.49], [7.66, 9.86, 37.49], [7.66, 6.49, 35.52], [4.66, 8.74, 35.52], [0.16, 8.74, 35.52], [7.66, 9.86, 33.55], [1.66, 7.61, 33.55], [4.66, 8.74, 31.58], [7.66, 6.49, 31.58], [6.16, 10.98, 31.58], [1.41, 7.78, 29.85], [7.64, 10.01, 29.37], [7.26, 6.76, 27.09], [4.55, 8.91, 28.12], [0.26, 8.69, 27.47], [2.16, 7.28, 26.53]], "largest_force_eV_per_A": 0.026}, "notes_on_the_results": {"warnings": ["The slab of CaTe carries a field, by which its levels are put 0.14 eV lower at the interface than in its middle. The values are less sure for that.", "Rb₃AuO's bare levels, and so the dipole, are those of its partly filled plane, and may be far from a real surface's. So may the line-up, where the crystals hardly bond.", "In r²SCAN's narrower gaps the two crystals' bands overlap, so charge that passes between them may make the offsets too small."]}, "run_times": ["structure search with the learned potential PET-MAD and D3 (162 atoms): 119 s on 16 vCPUs (Intel Xeon).", "r²SCAN+rVV10 potentials and edges of a bulk crystal in our DFT code, 2 runs (2 to 5 atoms): 4 to 10 s each on 16 vCPUs (AMD EPYC, Intel Xeon).", "HSE06 band edges of a bulk crystal in our DFT code, 2 runs (2 to 5 atoms): 4 to 9 s each on 16 vCPUs (AMD EPYC).", "r²SCAN+rVV10 relaxation of a slab in our DFT code, 3 runs (72 to 162 atoms): 85 to 741 s each on 16 vCPUs (Intel Xeon).", "r²SCAN+rVV10 single point of a slab in our DFT code, 3 runs (72 to 162 atoms): 104 to 646 s each on 16 vCPUs (Intel Xeon)."]}